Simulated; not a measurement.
{"series": "Ordered monolayers: R = biphenyl-4-yl; R–COOH → RCOO* + H*", "what_changes": "the face", "about": "These values are gathered from the members' own records, and the series may have further members that aren't given here. A pair of members is compared in the methods that have both. The methods disagree on it if two put it in opposite orders, each by more than any stated margin, and it's otherwise too close to tell if one is within that margin. Signs are counted likewise. A percentage is null where the mean size is within the margin. Agreement between methods doesn't show that they're right.", "quantities": [{"quantity": "the energy of the equation, per molecule, in eV", "methods_and_checks": ["Plane-wave PAW DFT in VASP 6.6.1, at 0 K with no vibrations. rev-vdW-DF2 relaxed the structures, and r²SCAN+rVV10, optB88-vdW and BEEF-vdW are single points on those. Each member's value is that of its density nearest to close packing, of up to three, leaving out any so crowded that a sparser layer is over 0.1 eV lower per molecule and lower even per area, and if possible any with an unbound molecule. Its note gives that density, which also moves its values. These calculations missed our marks against measured monolayers, as their changes of work function are off by 69 to 87%, mostly too negative, and their energies are unchecked. A second, harder search of 55 random layers found a packing over 0.1 eV lower for 3 of them, by up to 0.3 eV (16%). It moved their changes of work function, which depend strongly on the packing, by about 0.14 eV (12%) on average, and by up to 1.6 eV."], "members": [{"member": "bare AlN(10-10)", "note": "At 4.32 molecules per nm².", "rev-vdW-DF2": -4.7, "r²SCAN+rVV10": -4.98, "optB88-vdW": -5.12, "BEEF-vdW": -4.35}, {"member": "bare Cu₂O(111)", "note": "At 3.23 molecules per nm². Protons moved as it relaxed. In each cell the molecules have given none to the face, where by the equation they give 1. The values are of the relaxed structure. One of the face's Cu has moved by 1.4 Å under the layer, and the values include that change of the face.", "rev-vdW-DF2": -2.1, "r²SCAN+rVV10": -2.27, "optB88-vdW": -2.42, "BEEF-vdW": -1.73}, {"member": "bare GaN(10-10)", "note": "At 4.06 molecules per nm².", "rev-vdW-DF2": -3.79, "r²SCAN+rVV10": -4.09, "optB88-vdW": -4.2, "BEEF-vdW": -3.48}, {"member": "bare anatase TiO₂(101)", "note": "At 5.17 molecules per nm². Protons moved as it relaxed. In each cell the molecules have given 1 to the face, where by the equation they give 2. The values are of the relaxed structure.", "rev-vdW-DF2": -1.45, "r²SCAN+rVV10": -1.65, "optB88-vdW": -1.84, "BEEF-vdW": -0.64}, {"member": "bare monoclinic HfO₂(-111)", "note": "At 4.58 molecules per nm².", "rev-vdW-DF2": -2.71, "r²SCAN+rVV10": -2.96, "optB88-vdW": -3.1, "BEEF-vdW": -2.12}, {"member": "bare monoclinic HfO₂(001)", "note": "At 3.79 molecules per nm². One of the face's O has moved by 0.8 Å under the layer, and the values include that change of the face.", "rev-vdW-DF2": -2.96, "r²SCAN+rVV10": -3.28, "optB88-vdW": -3.35, "BEEF-vdW": -2.27}, {"member": "bare monoclinic WO₃(001)", "note": "At 3.69 molecules per nm². Protons moved as it relaxed. In each cell the molecules have given none to the face, where by the equation they give 2. The values are of the relaxed structure.", "rev-vdW-DF2": -1.9, "r²SCAN+rVV10": -2.04, "optB88-vdW": -2.29, "BEEF-vdW": -1.32}, {"member": "bare monoclinic ZrO₂(-111)", "note": "At 4.51 molecules per nm².", "rev-vdW-DF2": -2.55, "r²SCAN+rVV10": -2.78, "optB88-vdW": -2.94, "BEEF-vdW": -2.01}, {"member": "bare rutile SnO₂(110)", "note": "At 3.11 molecules per nm².", "rev-vdW-DF2": -2.79, "r²SCAN+rVV10": -3.18, "optB88-vdW": -3.13, "BEEF-vdW": -2.41}, {"member": "bare rutile TiO₂(110)", "note": "At 3.49 molecules per nm².", "rev-vdW-DF2": -2.13, "r²SCAN+rVV10": -2.35, "optB88-vdW": -2.51, "BEEF-vdW": -1.61}, {"member": "bare wurtzite ZnO(10-10)", "note": "At 3.98 molecules per nm².", "rev-vdW-DF2": -2.7, "r²SCAN+rVV10": -2.99, "optB88-vdW": -3.12, "BEEF-vdW": -2.31}, {"member": "bare α-Al₂O₃(0001)", "note": "At 5.11 molecules per nm².", "rev-vdW-DF2": -2.81, "r²SCAN+rVV10": -2.99, "optB88-vdW": -3.23, "BEEF-vdW": -2.26}], "agreement": {"margin": 0.1, "all methods": {"on_each_member's_sign": {"agree": 12, "disagree": 0}, "on_each_pair's_order": {"agree": 56, "disagree": 1, "too_close_to_tell": 9}}, "r²SCAN+rVV10 against rev-vdW-DF2": {"on_each_member's_sign": {"agree": 12, "disagree": 0}, "on_each_pair's_order": {"agree": 58, "disagree": 0, "too_close_to_tell": 8}, "mean_difference": -0.248, "mean_absolute_difference_as_percent_of_the_mean_size": 9.1, "mean_absolute_difference_in_changes_between_members_as_percent_of_their_mean_size": 8.9}, "optB88-vdW against rev-vdW-DF2": {"on_each_member's_sign": {"agree": 12, "disagree": 0}, "on_each_pair's_order": {"agree": 60, "disagree": 0, "too_close_to_tell": 6}, "mean_difference": -0.388, "mean_absolute_difference_as_percent_of_the_mean_size": 14.3, "mean_absolute_difference_in_changes_between_members_as_percent_of_their_mean_size": 3.5}, "BEEF-vdW against rev-vdW-DF2": {"on_each_member's_sign": {"agree": 12, "disagree": 0}, "on_each_pair's_order": {"agree": 56, "disagree": 1, "too_close_to_tell": 9}, "mean_difference": 0.507, "mean_absolute_difference_as_percent_of_the_mean_size": 18.7, "mean_absolute_difference_in_changes_between_members_as_percent_of_their_mean_size": 18.4}}}, {"quantity": "the change of work function, in eV", "methods_and_checks": ["Plane-wave PAW DFT in VASP 6.6.1, at 0 K with no vibrations. rev-vdW-DF2 relaxed the structures, and r²SCAN+rVV10, optB88-vdW and BEEF-vdW are single points on those. Each member's value is that of its density nearest to close packing, of up to three, leaving out any so crowded that a sparser layer is over 0.1 eV lower per molecule and lower even per area, and if possible any with an unbound molecule. Its note gives that density, which also moves its values. These calculations missed our marks against measured monolayers, as their changes of work function are off by 69 to 87%, mostly too negative, and their energies are unchecked. A second, harder search of 55 random layers found a packing over 0.1 eV lower for 3 of them, by up to 0.3 eV (16%). It moved their changes of work function, which depend strongly on the packing, by about 0.14 eV (12%) on average, and by up to 1.6 eV."], "members": [{"member": "bare AlN(10-10)", "note": "At 4.32 molecules per nm².", "rev-vdW-DF2": -1.41, "r²SCAN+rVV10": -1.39, "optB88-vdW": -1.41, "BEEF-vdW": -1.28}, {"member": "bare Cu₂O(111)", "note": "At 3.23 molecules per nm². Protons moved as it relaxed. In each cell the molecules have given none to the face, where by the equation they give 1. The values are of the relaxed structure. One of the face's Cu has moved by 1.4 Å under the layer, and the values include that change of the face.", "rev-vdW-DF2": -1.44, "r²SCAN+rVV10": -1.49, "optB88-vdW": -1.46, "BEEF-vdW": -1.38}, {"member": "bare GaN(10-10)", "note": "At 4.06 molecules per nm².", "rev-vdW-DF2": -1.33, "r²SCAN+rVV10": -1.29, "optB88-vdW": -1.32, "BEEF-vdW": -1.2}, {"member": "bare anatase TiO₂(101)", "note": "At 5.17 molecules per nm². Protons moved as it relaxed. In each cell the molecules have given 1 to the face, where by the equation they give 2. The values are of the relaxed structure.", "rev-vdW-DF2": -2.2, "r²SCAN+rVV10": -2.23, "optB88-vdW": -2.21, "BEEF-vdW": -2.16}, {"member": "bare monoclinic HfO₂(-111)", "note": "At 4.58 molecules per nm².", "rev-vdW-DF2": -2.14, "r²SCAN+rVV10": -2.14, "optB88-vdW": -2.14, "BEEF-vdW": -2.03}, {"member": "bare monoclinic HfO₂(001)", "note": "At 3.79 molecules per nm². One of the face's O has moved by 0.8 Å under the layer, and the values include that change of the face.", "rev-vdW-DF2": -2.76, "r²SCAN+rVV10": -2.83, "optB88-vdW": -2.78, "BEEF-vdW": -2.72}, {"member": "bare monoclinic WO₃(001)", "note": "At 3.69 molecules per nm². Protons moved as it relaxed. In each cell the molecules have given none to the face, where by the equation they give 2. The values are of the relaxed structure.", "rev-vdW-DF2": -2.43, "r²SCAN+rVV10": -2.47, "optB88-vdW": -2.44, "BEEF-vdW": -2.42}, {"member": "bare monoclinic ZrO₂(-111)", "note": "At 4.51 molecules per nm².", "rev-vdW-DF2": -1.98, "r²SCAN+rVV10": -1.97, "optB88-vdW": -1.98, "BEEF-vdW": -1.87}, {"member": "bare rutile SnO₂(110)", "note": "At 3.11 molecules per nm².", "rev-vdW-DF2": -2.11, "r²SCAN+rVV10": -2.18, "optB88-vdW": -2.12, "BEEF-vdW": -2.05}, {"member": "bare rutile TiO₂(110)", "note": "At 3.49 molecules per nm².", "rev-vdW-DF2": -1.73, "r²SCAN+rVV10": -1.74, "optB88-vdW": -1.74, "BEEF-vdW": -1.63}, {"member": "bare wurtzite ZnO(10-10)", "note": "At 3.98 molecules per nm².", "rev-vdW-DF2": -1.28, "r²SCAN+rVV10": -1.24, "optB88-vdW": -1.29, "BEEF-vdW": -1.17}, {"member": "bare α-Al₂O₃(0001)", "note": "At 5.11 molecules per nm².", "rev-vdW-DF2": -1.02, "r²SCAN+rVV10": -0.96, "optB88-vdW": -1.03, "BEEF-vdW": -0.92}], "agreement": {"margin": 0.3, "all methods": {"on_each_member's_sign": {"agree": 12, "disagree": 0}, "on_each_pair's_order": {"agree": 46, "disagree": 0, "too_close_to_tell": 20}}, "r²SCAN+rVV10 against rev-vdW-DF2": {"on_each_member's_sign": {"agree": 12, "disagree": 0}, "on_each_pair's_order": {"agree": 48, "disagree": 0, "too_close_to_tell": 18}, "mean_difference": -0.00833, "mean_absolute_difference_as_percent_of_the_mean_size": 2.0, "mean_absolute_difference_in_changes_between_members_as_percent_of_their_mean_size": 8.4}, "optB88-vdW against rev-vdW-DF2": {"on_each_member's_sign": {"agree": 12, "disagree": 0}, "on_each_pair's_order": {"agree": 48, "disagree": 0, "too_close_to_tell": 18}, "mean_difference": -0.0075, "mean_absolute_difference_as_percent_of_the_mean_size": 0.5, "mean_absolute_difference_in_changes_between_members_as_percent_of_their_mean_size": 1.5}, "BEEF-vdW against rev-vdW-DF2": {"on_each_member's_sign": {"agree": 12, "disagree": 0}, "on_each_pair's_order": {"agree": 47, "disagree": 0, "too_close_to_tell": 19}, "mean_difference": 0.0833, "mean_absolute_difference_as_percent_of_the_mean_size": 4.6, "mean_absolute_difference_in_changes_between_members_as_percent_of_their_mean_size": 7.3}}}]}